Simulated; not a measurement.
{"formula": "Li2SiTe3", "space_group": "Cmc2_1", "property": "band gap", "method": {"name": "HSE06, without phonons or spin–orbit coupling, but for the values that name the coupling", "program": "dft", "known_error": "In our tests on 150 semiconductors to which it gave 1 to 4 eV, HSE06 missed the measured gap by 0.3 eV on average, and was up to about 1 eV too narrow in ionic ones."}, "notes": ["HSE06's band edges were sought on its k-mesh, at points where the ground state's bands lie at or near their edges, and where its own levels pointed to a narrower gap. So a place that symmetry doesn't fix is usually taken from those bands, and is only rough.", "The change that spin–orbit coupling makes to the gap is from HSE06 made self-consistent with it.", "In our tests on 16 gaps under 4 eV, HSE06 with the coupling was 0.2 eV narrower than measured on average, and it can be 1 eV narrower in an ionic crystal.", "Coordinates of k are in the reciprocal axes of the conventional cell."], "values": {"band_gap_eV": 2.0, "gap_type": "indirect", "valence_top_at": "Γ", "conduction_bottom_at": "near k = (1, 0.33, 0.32)", "least_direct_gap_eV": 2.29, "least_direct_gap_at": "near k = (1, 0.27, 0.29)", "band_gap_with_spin_orbit_eV": 1.79, "least_direct_gap_with_spin_orbit_eV": 2.12}, "structure": {"cell": {"a": 13.208, "b": 7.658, "c": 6.964}, "sites": [["Li", "8b", 0.1647, 0.1488, 0], ["Si", "4a", 0, 0.3411, 0.4869], ["Te", "4a", 0, 0.3439, 0.8622], ["Te", "8b", 0.1574, 0.1937, 0.3881]], "relaxed_in": "r²SCAN+rVV10", "starting_structure": "a guess, made by putting other elements into another crystal's structure, and relaxing or resizing it with learned potentials"}, "ground_state": {"method": "r²SCAN+rVV10", "program": "dft", "energy_above_hull_meV_per_atom": 32, "band_gap_eV": 1.57, "band_gap_with_spin_orbit_eV": 1.39, "magnetic_order": "none"}, "run_times": {"this_property": ["HSE06 single point with band energies, 2 runs (12 atoms): 20 s (3×3×3 k-mesh, bands at 3 k-points) and 41 s (36 k-points, bands at 8 k-points) on 16 vCPUs (Intel Xeon).", "HSE06+SOC single point with band energies (12 atoms, 3×3×3 k-mesh, bands at 3 k-points): 57 s on 32 vCPUs (AMD EPYC).", "Together these used 47 vCPU-minutes."]}}